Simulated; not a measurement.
{"film": "amorphous In–Ga–Zn oxide (In:Ga:Zn = 2:3:1)", "defect": "one added Cl", "series": "Added Cl atoms in amorphous In–Ga–Zn oxide (In:Ga:Zn = 2:3:1), from site to site", "method": "Plane-wave PAW DFT in our DFT code, at the one k-point (¼, ¼, ¼) and at the film's own fixed lattice. r²SCAN found the structures, with the middle of a smooth cutoff at 330 eV in the searches and then at 540 eV. HSE06, DD-PBE0 and HISS are single points at those structures, at 510 eV. DD-PBE0 has 1/ε∞ = 0.282 of exact exchange, by the film's calculated ε∞, and HISS is a double range-separated hybrid. An even number of electrons was relaxed without spin, and then tested for a lower magnetic state in r²SCAN, but not in the hybrids. \"HSE06, relaxed\" is no single point, but has each structure converged again in HSE06. At each charge DFT relaxed starting structures about the site. Where a first round of those gave a form of the wanted sort, with an even number of electrons, a learned potential proposed more. The lowest form of that sort was taken, which needn't be the lowest in the cell. Where hops were searched, it then settled, step by step, into any lower minimum that it reaches with its charge kept, either over less than 0.2 eV or, if that minimum is no hop away, by a way no higher than its lowest hop. The film wasn't annealed about it. Only the ion Cl⁻ was searched, between the film's atoms or in the place of an O that it pushes out. The first starts lay within about 3.5 Å of the chosen O, and were followed wherever they relaxed to. A hop moves the defect by over 1.5 Å, or changes which anions are bonded to each other. It keeps its charge all the way, and in r²SCAN has a barrier back of at least 0.15 eV. Ways on which the charge leaves for a band weren't aimed at, and don't count. A move of under 2.5 Å counts only if the ion both loses a metal and gains one. Changing places with an O was hardly searched. A hop may only cross the void that it's in, and leaving that can take several times as much, so the lowest doesn't show how mobile it is. A hop's barrier is r²SCAN's highest saddle over the start, with no zero-point energy or correction for images. Where it has several, those within 0.1 eV of that one were tested too, and some lower ones, as where its prefactor is large. Its rate adds the waiting time over any of them that lengthens the wait by a quarter or more in some method. An untested one may still be the slowest. A rate is along that one way, and counts no time in any minimum but the start. A hop's end may fall further. A single hop may be undone, so these aren't the activation energies of diffusion. Climbing-image nudged elastic bands (NEBs) ran towards the likeliest neighbouring minima. A saddle was sought at each hump, and any that converged was relaxed down both sides, until saddles, or NEBs with no hump, joined the two ends, or a few rounds had run. The lowest hops found are given, with each sort of end in turn. Rates are from harmonic transition-state theory with quantum modes and no thermal expansion, times Skodje and Truhlar's tunnelling factor for a parabolic barrier. A prefactor is one saddle's rate divided by exp(−barrier/kT), so it includes the zero-point energy, which the barrier leaves out. Every method's rate has r²SCAN's prefactor, in which any other mode within 15 cm⁻¹ of zero counts as 15. The modes are the whole cell's, at the lower cutoff. Structures and charges are r²SCAN's. A way that was still unjoined after a few rounds of NEBs was dropped, unless those put it under every joined hop, in which case more were run. In, Ga and Zn count as bonded to O, F or N within 2.65, 2.35 and 2.5 Å, and to Cl within 0.35 more. Two anions are bonded within 2.1 Å, or 2.3 with Cl. A metal's count of O leaves out an added O₂. Its bond to O is broken or made if it passes that length by 0.15 Å on both sides.", "film's_making": "The film is modelled by 8 cubic, periodic and stoichiometric cells of 174 atoms, with no surface and no hydrogen of their own. A learned potential cooled each from a melt, at 10 K/ps from 1,900 to 700 K, at no pressure. r²SCAN relaxed the cells to zero pressure, though a cube keeps a shear stress of about 1 GPa, and aged them: it put a vacancy (neutral, and +2) or a proton at each O, or a hydride beside each metal atom, relaxed, undid that and relaxed again, and kept any form that was over 0.04 eV lower with no O–O or metal–metal bond. A wider search can still find lower ones. A sputtered or ALD film isn't made so, and its structure may differ.", "known_errors": "At 14 sites of seven such defects in two compositions, r²SCAN's search was repeated with about twice the starts and paths. Two, of F and Cl in an O's place, found lower starts and hadn't ended. Of the others' 14 lowest barriers, eight stayed within 0.05 eV, and six fell, by 3 to 23%, so a lower hop is often missed. Converged again in cells four times as large, in r²SCAN at the lower cutoff, 13 barriers moved by 0.06 eV (root mean square; 4% of their mean), and one of them by about 20%. Another, which moves 26 atoms, didn't converge there. At the same structures, 94 r²SCAN barriers, none of them O₂'s, differed in VASP by 0.05 eV (root mean square; 4% of their mean), and the oxide ion's by 9%. Against the RPA at the same structures, 131 barriers of F, Cl, N₂ and the oxide ion differed by 8% in r²SCAN, 4% in HSE06, 5% in DD-PBE0 and 14% in HISS (root mean squares, over their mean of 1.3 eV). These defects' prefactors weren't tested, and nor was the harmonic approximation.", "lab_check": "We know of no measured barrier or rate that is surely this defect's, so these values are unchecked.", "cell": {"atoms": "In24 Ga36 Zn12 O102", "side_Å": 13.13, "film's_density_g/cm³": 5.81}, "site": "cell 6, site 72, an O that was chosen at random, apart from its cell's others", "charges": [{"charge": "−1", "start": {"it_is": "a chloride ion", "its_anions": [{"atom": "Cl", "its_metals_(and_how_many_O_each_has)": "Zn at 2.40 Å (3 O), In at 2.50 Å (4 O)", "Bader_charge_e": -0.65}]}, "search": "63 relaxations at neighbouring places, 16 NEBs and 20 saddles, some of which may be the same", "hops": [{"hop": "Cl moves to another place", "its_move_Å": 3.83, "its_metals": {"kept": "In", "lost": "Zn", "gained": "Zn"}, "saddles_on_the_way": 1, "film's_change": {"furthest_move": "Cl by 3.83 Å", "move_over_0.5_Å": "1 Cl and 2 Zn", "bonds_broken": "1 Zn–O", "bonds_made": "1 Zn–O"}, "saddle": {"its_unstable_mode_moves_most": "Cl", "its_anions": [{"atom": "Cl", "its_metals_(and_how_many_O_each_has)": "In at 2.46 Å (4 O), Zn at 2.51 Å (3 O)", "Bader_charge_e": -0.67}], "atoms_within_3.5_Å_of_the_moving_Cl_xyz": "Cl 0.00 0.00 0.00; In 0.25 2.07 -1.30; Zn -2.18 -0.14 -1.25; O 1.80 -0.60 2.15; O 1.69 2.28 0.52; Zn 1.24 1.36 2.23; O -1.34 1.14 -2.34; O -2.26 -1.83 -0.45; Ga 0.54 -1.92 2.38; O -1.22 -1.40 2.56; O -0.09 -3.16 1.18; Ga -1.96 -2.50 1.21; Ga 3.07 -1.29 1.02", "imaginary_wavenumber_cm⁻¹": 64}, "end": {"it_is": "a chloride ion", "its_anions": [{"atom": "Cl", "its_metals_(and_how_many_O_each_has)": "Zn at 2.37 Å (3 O), In at 2.69 Å (4 O)", "Bader_charge_e": -0.66}]}, "end_over_the_start_eV": {"r²SCAN": 0.0, "HSE06": 0.06, "DD-PBE0": 0.05, "HISS": 0.01, "HSE06, relaxed": 0.0}, "barrier_eV": {"r²SCAN": 0.64, "HSE06": 0.67, "DD-PBE0": 0.66, "HISS": 0.64, "HSE06, relaxed": 0.69}, "barrier's_range_across_methods": {"eV": 0.06, "percent_of_their_mean": 8}, "zero-point_change_eV": 0.01, "rates": {"100 °C": {"prefactor_THz": 1.8, "log10_of_the_rate_per_second": {"r²SCAN": 3.6, "HSE06": 3.2, "DD-PBE0": 3.3, "HISS": 3.6, "HSE06, relaxed": 2.9}, "range_in_decades": 0.8}, "250 °C": {"prefactor_THz": 2.0, "log10_of_the_rate_per_second": {"r²SCAN": 6.1, "HSE06": 5.8, "DD-PBE0": 5.9, "HISS": 6.1, "HSE06, relaxed": 5.6}, "range_in_decades": 0.5}, "400 °C": {"prefactor_THz": 2.0, "log10_of_the_rate_per_second": {"r²SCAN": 7.5, "HSE06": 7.3, "DD-PBE0": 7.4, "HISS": 7.5, "HSE06, relaxed": 7.1}, "range_in_decades": 0.4}}}, {"hop": "Cl moves to another place", "its_move_Å": 1.78, "its_metals": {"kept": "none", "lost": "InZn", "gained": "InZn"}, "saddles_on_the_way": 3, "film's_change": {"furthest_move": "Cl by 1.78 Å", "move_over_0.5_Å": "1 Cl, 3 O, 1 Zn and 1 Ga", "bonds_broken": "2 Ga–O and 1 Zn–O", "bonds_made": "2 In–O, 1 Ga–O and 1 Zn–O"}, "saddle": {"its_unstable_mode_moves_most": "Cl", "its_anions": [{"atom": "Cl", "its_metals_(and_how_many_O_each_has)": "Zn at 2.84 Å (4 O)", "Bader_charge_e": -0.72}], "atoms_within_3.5_Å_of_the_moving_Cl_xyz": "Cl 0.00 0.00 0.00; Zn -0.06 0.15 2.83; Zn 2.33 -1.31 1.09; O 0.68 -1.59 2.31; In 1.68 -0.46 -2.44; O 2.96 -0.53 -0.61; O 0.71 1.36 -2.70; O -2.24 -1.97 1.18; O 2.03 2.63 -0.51; O -2.78 1.80 0.95; Zn -0.87 -2.65 -2.08; O 2.83 1.35 1.54", "imaginary_wavenumber_cm⁻¹": 104}, "end": {"it_is": "a chloride ion", "its_anions": [{"atom": "Cl", "its_metals_(and_how_many_O_each_has)": "Zn at 2.39 Å (4 O), In at 2.92 Å (6 O)", "Bader_charge_e": -0.69}]}, "end_over_the_start_eV": {"r²SCAN": 0.49, "HSE06": 0.63, "DD-PBE0": 0.68, "HISS": 0.86, "HSE06, relaxed": 0.65}, "barrier_eV": {"r²SCAN": 0.69, "HSE06": 0.82, "DD-PBE0": 0.87, "HISS": 1.03, "HSE06, relaxed": 0.83}, "barrier's_range_across_methods": {"eV": 0.34, "percent_of_their_mean": 40}, "zero-point_change_eV": -0.06, "rates": {"100 °C": {"prefactor_THz": 120.0, "log10_of_the_rate_per_second": {"r²SCAN": 4.8, "HSE06": 3.0, "DD-PBE0": 2.4, "HISS": 0.2, "HSE06, relaxed": 2.8}, "range_in_decades": 4.6}, "250 °C": {"prefactor_THz": 100.0, "log10_of_the_rate_per_second": {"r²SCAN": 7.4, "HSE06": 6.1, "DD-PBE0": 5.6, "HISS": 4.1, "HSE06, relaxed": 6.0}, "range_in_decades": 3.3}, "400 °C": {"prefactor_THz": 93.0, "log10_of_the_rate_per_second": {"r²SCAN": 8.8, "HSE06": 7.8, "DD-PBE0": 7.5, "HISS": 6.3, "HSE06, relaxed": 7.7}, "range_in_decades": 2.5}}}], "barriers_of_the_other_hops_that_were_found,_in_r²SCAN_at_the_lower_cutoff_eV": [1.29], "notes": ["While its hops were searched, it settled 0.49 eV under the first search's lowest form, in r²SCAN, and they start from there."]}], "note_on_the_runs": "A run of rough relaxations has up to four, with the time of all and the steps of the longest.", "run_times": ["rough r²SCAN relaxations of a search, in our DFT code, 18 runs (175 atoms): 199 to 1,888 s each on 4 vCPUs (AMD EPYC, AMD EPYC 9755, Intel Xeon).", "rough r²SCAN bands, with their saddles and descents, in our DFT code, 16 runs (175 atoms): 457 to 3,741 s each on 4 vCPUs (AMD EPYC, AMD EPYC 9755, Intel Xeon).", "r²SCAN saddle search and single point, in our DFT code, 2 runs (175 atoms): 335 to 414 s each on 8 vCPUs (AMD EPYC 9755, Intel Xeon 6975P-C).", "single points in HSE06, DD-PBE0, HISS, with the search for lower states, in our DFT code, 4 runs (175 atoms): 42 to 47 s each on one H100.", "HSE06 saddle search and single point, in our DFT code, 2 runs (175 atoms): 31 to 39 s each on one H100.", "r²SCAN relaxation and single point, in our DFT code, 2 runs (175 atoms): 264 to 297 s each on 8 vCPUs (AMD EPYC, AMD EPYC 9755).", "HSE06 relaxation and single point, in our DFT code, 2 runs (175 atoms): 25 to 27 s each on one H100.", "the whole cell's rough r²SCAN force constants, by finite differences, in our DFT code, 3 runs (175 atoms): 200 to 244 s each on one H100."]}